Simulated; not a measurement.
{"material": "amorphous Ge₁₉S₈₁", "family": "chalcogenide glasses", "design": {"Ge": 19, "As": 0, "Sb": 0, "Si": 0, "Ga": 0, "chalcogens": {"S": 100}}, "nominal_atomic_percent": {"Ge": 19, "S": 81.0}, "method": "One small cell of this glass, which a learned potential quenched from the melt. r²SCAN-D3 in the DFT code relaxed the atoms without spin, in a cell whose volume the potential had set, and HSE06 was run on the result. A gap lies between a cell's highest filled and lowest empty levels at Γ. The gap without tail states leaves about four orbitals per hundred atoms out of each band. The formation energy is from the elements' crystals, with no correction. The quench is many orders of magnitude faster than any real melt's, and the glass has no hydrogen or pores, so a deposited film may be denser or lighter. This composition may crystallise or unmix when it is really melted. In tests r²SCAN-D3 lowered the potential's resting cells by 20 to 75 meV/atom, so the potential's structures are approximate.", "check_against_measurements": "None of these values has been checked against measurements.", "atoms_in_the_cell": {"Ge": 15, "S": 64}, "shows_crystalline_order": false, "formation_energy_ev_per_atom": -0.128, "r2scan_gap_ev": 2.125, "r2scan_gap_without_tail_states_ev": 2.56, "hse06_gap_ev": 2.88, "hse06_gap_without_tail_states_ev": 3.315, "relaxation": {"converged": true, "steps": 28, "energy_change_ev": -1.722, "largest_force_left_ev_per_angstrom": 0.052}, "structure_from_the_learned_potential": {"cubic_cell_side_angstrom": 13.239, "positions_angstrom": {"Ge": [[12.745, 12.332, 5.055], [11.58, 5.582, 10.707], [11.781, 5.377, 0.83], [8.946, 11.849, 11.797], [5.237, 3.613, 9.529], [0.572, 12.956, 11.361], [4.679, 4.152, 12.68], [11.175, 0.723, 10.441], [3.305, 11.592, 0.123], [10.145, 11.921, 3.171], [2.212, 11.685, 7.119], [1.174, 1.757, 3.746], [3.088, 3.919, 2.144], [5.607, 11.229, 7.124], [11.726, 4.133, 3.915]], "S": [[1.083, 11.947, 0.054], [10.721, 3.387, 0.745], [3.145, 2.085, 4.802], [2.106, 8.756, 12.176], [5.884, 11.33, 9.381], [9.971, 3.386, 8.77], [3.083, 4.139, 9.855], [3.579, 9.467, 2.771], [7.599, 11.829, 6.287], [5.432, 8.54, 2.633], [0.413, 13.016, 6.966], [2.391, 13.201, 10.045], [9.845, 6.823, 4.606], [1.374, 2.558, 1.667], [5.077, 6.824, 3.721], [13.123, 5.452, 12.305], [7.847, 10.379, 4.84], [10.713, 13.228, 4.87], [12.929, 2.697, 5.126], [5.296, 9.133, 6.432], [2.607, 5.929, 1.234], [10.728, 5.234, 5.604], [1.937, 7.951, 10.329], [9.111, 10.691, 9.858], [12.734, 1.637, 11.782], [6.979, 1.447, 7.899], [7.958, 11.419, 3.073], [0.054, 8.64, 9.764], [12.426, 10.106, 4.91], [10.087, 3.877, 10.747], [0.848, 12.824, 3.356], [4.264, 6.266, 0.044], [3.98, 11.411, 2.28], [3.92, 9.734, 12.236], [2.867, 3.224, 11.706], [12.163, 11.963, 10.188], [2.468, 11.286, 9.314], [6.317, 13.02, 0.241], [6.502, 2.919, 6.55], [6.894, 5.885, 3.701], [10.117, 3.13, 2.701], [7.073, 11.221, 12.889], [11.193, 1.76, 8.43], [3.495, 8.735, 7.342], [4.533, 0.044, 12.507], [12.747, 7.485, 8.171], [5.984, 4.586, 7.659], [7.254, 9.838, 9.691], [6.43, 4.188, 11.33], [12.997, 5.511, 2.705], [10.256, 7.053, 0.933], [10.863, 8.229, 12.603], [10.674, 11.448, 13.226], [12.777, 5.527, 8.79], [11.347, 10.013, 3.146], [4.999, 3.086, 1.353], [10.541, 13.058, 1.27], [7.916, 6.805, 5.254], [3.317, 4.11, 4.373], [10.183, 7.347, 10.897], [4.065, 12.657, 6.338], [1.993, 9.615, 6.265], [9.069, 0.747, 11.213], [5.434, 1.397, 9.272]]}}, "structure_relaxed_by_dft": {"cubic_cell_side_angstrom": 13.239, "positions_angstrom": {"Ge": [[12.733, 12.496, 5.049], [11.567, 5.563, 10.818], [11.483, 5.729, 1.03], [8.996, 11.787, 11.889], [5.319, 3.325, 9.309], [0.46, 12.931, 11.256], [4.669, 3.812, 12.526], [11.053, 0.67, 10.383], [3.314, 11.681, 13.128], [10.02, 12.203, 3.235], [2.224, 11.521, 7.089], [1.068, 2.012, 3.761], [3.194, 3.966, 2.131], [5.662, 10.667, 7.178], [11.661, 4.574, 4.229]], "S": [[1.085, 11.868, 13.112], [10.536, 3.705, 1.232], [3.108, 2.097, 4.71], [2.397, 8.464, 12.468], [5.844, 10.961, 9.409], [9.589, 3.312, 9.165], [3.268, 4.159, 9.637], [3.536, 9.459, 2.292], [7.777, 10.909, 6.49], [5.319, 8.478, 1.859], [0.624, 13.093, 6.873], [2.26, 0.056, 9.948], [9.907, 7.289, 5.19], [1.234, 2.945, 1.763], [5.294, 6.972, 3.381], [12.921, 5.598, 12.592], [7.714, 10.231, 4.541], [10.677, 0.161, 4.999], [12.994, 3.091, 5.23], [5.012, 8.572, 6.678], [2.954, 5.887, 0.995], [10.9, 5.671, 6.036], [2.342, 7.432, 10.753], [9.122, 10.518, 9.999], [12.576, 1.532, 11.792], [6.99, 1.442, 7.352], [7.797, 11.882, 3.332], [0.548, 8.216, 9.857], [12.234, 10.317, 4.961], [10.078, 3.892, 11.071], [0.591, 13.142, 3.231], [4.683, 5.96, 13.11], [3.843, 11.464, 2.117], [3.98, 9.782, 12.151], [2.806, 3.217, 11.418], [12.09, 11.954, 10.013], [2.538, 11.344, 9.323], [6.26, 13.115, 0.164], [6.589, 3.133, 6.295], [7.093, 6.167, 3.656], [9.831, 3.835, 3.166], [7.118, 11.295, 13.001], [11.025, 1.953, 8.543], [3.185, 8.629, 7.616], [4.626, 0.016, 12.157], [0.133, 6.973, 8.348], [6.489, 4.554, 7.825], [7.292, 9.596, 9.93], [6.432, 3.429, 11.253], [12.673, 6.044, 2.896], [10.019, 7.434, 0.679], [10.967, 8.373, 12.359], [10.716, 11.567, 0.135], [12.909, 5.069, 9.107], [11.315, 10.347, 3.113], [4.828, 2.753, 1.235], [10.418, 0.019, 1.285], [7.936, 6.957, 5.479], [3.439, 4.104, 4.347], [10.382, 7.465, 10.618], [4.216, 12.106, 6.193], [1.769, 9.46, 6.329], [8.976, 0.661, 11.2], [5.224, 1.269, 8.428]]}}, "run_times": ["a learned potential's quench at 0.5 K/ps in LAMMPS, 4 melts to a run, 4 runs (400 atoms): 5,924 to 6,068 s each on 4 vCPUs (AMD EPYC).", "a learned potential's quench of 6 small cells in LAMMPS (79 atoms): 256 s on 4 vCPUs (AMD EPYC).", "r²SCAN-D3 relaxation, 6 runs (79 atoms): 80 to 220 s each on 16 vCPUs (AMD EPYC, Intel Xeon).", "r²SCAN-D3 single point, 6 runs (79 atoms): 7 to 14 s each on 16 vCPUs (AMD EPYC, Intel Xeon).", "HSE06 single point, 6 runs (79 atoms): 17 to 68 s each on 16 vCPUs (AMD EPYC, Intel Xeon)."]}